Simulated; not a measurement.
{"property": "nucleation of a metal on a surface: a small cluster, flat against heaped", "metal": "Ni", "atoms": 4, "substrate": "bare AlN(10-10)", "series": ["Ni clusters on bare AlN(10-10), by the number of atoms", "Clusters of 4 atoms on bare AlN(10-10), by the metal", "Clusters of 4 Ni atoms, by the substrate"], "slab": "The slab was cut from the bulk crystal, with 4 bilayers and a bare, relaxed back. The lowest 2 are held. Its cell has 96 atoms.", "method": "Plane-wave PAW DFT, with a dipole correction, a 2×2 k-mesh and 0.03 eV of Gaussian smearing, from which the energies are extrapolated to none. r²SCAN+rVV10 (cutoff 510 eV) chose the structures. PBEsol (510 eV) and rev-vdW-DF2 (510 eV) relaxed those again wherever they give a value, with no wider search. All are on r²SCAN+rVV10's lattice. HSE06+D3(BJ) (510 eV) gives single points on r²SCAN+rVV10's structures. In the DFT code each final energy had a search for lower electronic states with collinear spins, which doesn't try every magnetic order. There is no spin–orbit, zero-point or thermal term, and no vibrations were calculated. The free atom is in each method's lowest state, which needn't be the real atom's.", "search": "The learned potentials PET-MAD-S v1.6.0 and PET-OMat-S v1.0.0 (with D3) and a third one relaxed 450 random, grown and altered starts, and any that split or came within 4.3 Å of its periodic image was dropped. r²SCAN+rVV10 at 450 eV on a 1×1 k-mesh shifted off Γ began to relax 17 of their low structures, and went on with 5, of which 3 had the full settings. A potential also chose some of the relaxations' steps, but every structure here ends on DFT's own forces (at most 0.06 eV/Å, or 0.08 in the other relaxed methods). In rev-vdW-DF2 the lone adatom is a lower one, at another site or spin than the one that is printed, from a separate search for its diffusion in the same cell. The clusters had no such search, so that is left out of the agreement on the binding's sign.", "definitions": "A cluster is heaped if an atom sits on top of others, or stands over 1.2 Å above one and clearly further from the slab, so an upright one counts. Any other is called flat, and can be tilted, puckered or even three-dimensional. Either may be a saddle. One under which a bond of the slab has parted counts apart, as reacted. Reactions, alloying and defects weren't searched for. But for their difference, the energies are of the lower of flat and heaped, and a positive binding is a gain.", "known_errors": "This method missed our own marks against measurements. In r²SCAN+rVV10, dimers' binding on metals had a median error of 47% (0.09 eV; always guessing the measured median gives 34%), too strong in 6 of 14, with the right sign in 10 of 11 changes over 0.1 eV. Lone atoms' binding, nearly all on metals, had a median error of 26% (0.53 eV; always guessing the measured median gives 15%), too strong in 21 of 26, with the right sign in 48 of 62 changes over 0.1 eV. Whether the flat cluster of six is the lower gave the observed wetting in 50 of 59 pairs, and wrongly said 'wets' in 9 and 'does not wet' in 0, while guessing that metals alone are wetted gets 50. No nitride, silica or passivated face was among these. A search of twice the effort from another seed, on 25 random pairs of this sort, ended over 0.1 eV lower for 8 of 129 structures and as much higher for 1 (by at most 1.2 eV, or 11% of that one's binding against free atoms). It found 6 forms that the first hadn't, and missed 3. With a denser mesh (and a metal one layer thicker) or a wider sheet, the binding per atom of 12 clusters of four against free atoms moved by at most 0.09 eV (2%). Heaped less flat moved by at most 0.11 eV (10% of its mean size), but for one case whose new search missed the lowest heap, by 2.0 eV.", "doubts": ["Some of these results are doubtful; see the notes after them."], "note": "Its flat form's atoms differ in height by 0.8 Å, so that form isn't a level layer.", "energies_eV": {"heaped less flat, for the whole cluster (positive if flat is lower)": {"r²SCAN+rVV10": 0.07, "PBEsol": -0.05, "rev-vdW-DF2": -0.05, "HSE06+D3(BJ)": 0.11}, "binding per atom, against lone adatoms": {"r²SCAN+rVV10": 0.74, "PBEsol": 0.84, "rev-vdW-DF2": 0.7, "HSE06+D3(BJ)": 0.53}, "binding of the last atom, against a lone adatom": {"r²SCAN+rVV10": 0.85, "PBEsol": 1.06, "rev-vdW-DF2": 0.82}, "energy per atom over the bulk metal": {"r²SCAN+rVV10": 1.27, "PBEsol": 1.28, "rev-vdW-DF2": 1.17}, "binding per atom, against free atoms": {"r²SCAN+rVV10": 3.58, "PBEsol": 4.17, "rev-vdW-DF2": 3.71, "HSE06+D3(BJ)": 3.02}, "binding against two clusters, of 2 and 2 atoms": {"r²SCAN+rVV10": 0.52, "PBEsol": 1.13, "rev-vdW-DF2": 0.82, "HSE06+D3(BJ)": -0.01}}, "agreement_on_the_sign": {"heaped less flat, for the whole cluster (positive if flat is lower)": "too close to tell, as a value is within 0.05 eV of zero", "binding per atom, against lone adatoms": "all 3 methods agree"}, "structures_in_r²SCAN+rVV10": {"surface_cell_ang": [[10.56, 0.0], [-4.69, 8.77]], "flat": {"shape": "three-dimensional", "raised_atoms": 0, "distances_between_neighbours_ang": [2.31, 2.31, 2.32, 2.33], "each_atom's_nearest_in_the_slab_ang": ["N 2.00, N 2.00", "Al 2.54, Al 2.54", "N 1.90", "N 1.90"], "heights_over_the_clean_slab's_highest_atom_but_H_ang": [1.4, 2.22, 1.51, 1.51], "largest_move_of_a_slab_atom_but_H_ang": 0.37, "bader_charge_e": -0.42, "atoms'_Hirshfeld_moments_muB": [1.2, 0.7, -0.9, -0.9], "moment_of_the_cell_muB": 0.0, "highest_filled_and_lowest_empty_level_on_the_mesh_from_the_vacuum_eV": [-4.11, -3.43], "binding_within_the_cluster_lifted_off_and_frozen_eV": 6.52, "binding_of_that_frozen_cluster_to_the_slab_eV": 7.79, "distance_to_its_periodic_image_ang": 6.0, "atoms_from_its_middle_ang": ["Ni -1.21 2.26 -0.26", "Ni -0.18 0.34 0.56", "Ni 1.72 -0.75 -0.15", "Ni -0.33 -1.85 -0.15"], "nearest_slab_atoms_ang": ["N -0.14 -3.02 -1.63", "N 2.59 -1.56 -1.63", "N -2.44 1.46 -1.62", "N 0.15 2.84 -1.62", "Al -1.41 2.65 -2.62", "Al -1.53 -0.20 -1.53", "Al 1.02 1.16 -1.53", "Al 0.90 -1.69 -2.50", "Al -1.85 -3.18 -2.41", "Al 3.68 -0.23 -2.41", "N 0.02 -0.04 -2.62", "N -2.31 4.33 -2.57", "N -2.68 -1.48 -2.45", "N 2.72 1.41 -2.45", "Al 0.71 -4.59 -1.82", "Al 3.42 -3.14 -1.82"]}, "heaped": {"shape": "three-dimensional", "raised_atoms": 1, "distances_between_neighbours_ang": [2.27, 2.28, 2.28, 2.3], "each_atom's_nearest_in_the_slab_ang": ["N 1.90", "N 1.90", "Al 3.03, Al 3.03", "N 2.04, N 2.04"], "heights_over_the_clean_slab's_highest_atom_but_H_ang": [1.47, 1.47, 2.69, 1.36], "largest_move_of_a_slab_atom_but_H_ang": 0.31, "bader_charge_e": -0.44, "atoms'_Hirshfeld_moments_muB": [0.7, 0.7, -0.7, -0.7], "moment_of_the_cell_muB": 0.0, "highest_filled_and_lowest_empty_level_on_the_mesh_from_the_vacuum_eV": [-3.97, -3.09], "binding_within_the_cluster_lifted_off_and_frozen_eV": 6.5, "binding_of_that_frozen_cluster_to_the_slab_eV": 7.74, "distance_to_its_periodic_image_ang": 6.7, "atoms_from_its_middle_ang": ["Ni 1.59 -0.54 -0.28", "Ni -0.44 -1.62 -0.28", "Ni -0.14 0.27 0.95", "Ni -1.01 1.89 -0.39"], "nearest_slab_atoms_ang": ["N 2.52 -1.41 -1.70", "N -0.23 -2.88 -1.69", "N -2.52 1.56 -1.72", "N 0.10 2.96 -1.72", "Al 0.97 1.29 -1.68", "Al -1.62 -0.09 -1.68", "Al -1.49 2.78 -2.64", "Al 0.83 -1.56 -2.58", "N -0.04 0.08 -2.72", "Al 3.61 -0.10 -2.50", "Al -1.92 -3.06 -2.50", "N 2.67 1.53 -2.57", "N -2.76 -1.37 -2.57"]}}, "states_in_HSE06+D3(BJ)": {"flat": {"moment_of_the_cell_muB": 0.0, "highest_filled_and_lowest_empty_level_on_the_mesh_from_the_vacuum_eV": [-4.2, -3.06]}, "heaped": {"moment_of_the_cell_muB": 0.0, "highest_filled_and_lowest_empty_level_on_the_mesh_from_the_vacuum_eV": [-4.25, -2.47]}, "clean slab": {"band_edges_from_the_vacuum_on_a_2x2_mesh_through_Gamma_eV": [-6.3, -2.43]}, "D3's_part_of_heaped_less_flat_which_can_jump_with_coordination_eV": -0.02}, "lone_adatom": {"binding_against_the_free_atom_eV": {"r²SCAN+rVV10": 2.84, "PBEsol": 3.34, "rev-vdW-DF2": 3.01, "HSE06+D3(BJ)": 2.48}, "in_r²SCAN+rVV10": {"each_atom's_nearest_in_the_slab_ang": ["N 2.05, N 2.05"], "heights_over_the_clean_slab's_highest_atom_but_H_ang": [1.37], "largest_move_of_a_slab_atom_but_H_ang": 0.2, "bader_charge_e": -0.06, "atoms'_Hirshfeld_moments_muB": [1.4], "moment_of_the_cell_muB": 2.0, "highest_filled_and_lowest_empty_level_on_the_mesh_from_the_vacuum_eV": [-4.24, -3.14]}}, "free_atom's_unpaired_electrons": {"r²SCAN+rVV10": 2.0, "PBEsol": 2.0, "rev-vdW-DF2": 2.0, "HSE06+D3(BJ)": 2.0}, "bulk_metal_cohesive_energy_eV": {"r²SCAN+rVV10": 4.85, "PBEsol": 5.46, "rev-vdW-DF2": 4.88}, "clean_slab_in_r²SCAN+rVV10": {"band_edges_from_the_vacuum_on_a_2x2_mesh_through_Gamma_eV": [-5.83, -2.68]}, "other_runs": "Those of the lone adatom, the clean slab and the other references are in this pair's record of two atoms, and each smaller cluster's in its own.", "notes_on_the_results": {"doubts": ["The program questioned the state or energy of the free atom in rev-vdW-DF2 (unconfirmed_state)."]}, "run_times": ["relaxations with a learned potential, and not DFT, 5 runs (100 atoms): 1 to 16 s each on one shared H100.", "search for a cluster's structures on the learned potential PET-MAD-S v1.6.0 (100 atoms): 370 s on 8 vCPUs (Intel Xeon).", "search for a cluster's structures on the learned potential PET-OMat-S v1.0.0 (100 atoms): 329 s on 8 vCPUs (Intel Xeon).", "r²SCAN+rVV10 points of a first look at a cluster, in the DFT code, 8 runs (100 atoms): 64 to 345 s each on 8 vCPUs (AMD EPYC, AMD EPYC 9755, Intel Xeon).", "r²SCAN+rVV10 points of a first look at a cluster (first steps chosen on PET-MAD-S v1.6.0, corrected to them), in the DFT code, 4 runs (100 atoms): 91 to 373 s each on 8 vCPUs (AMD EPYC, AMD EPYC 9755).", "r²SCAN+rVV10 points of a first look at a cluster (first steps chosen on PET-OMat-S v1.0.0, corrected to them), in the DFT code, 5 runs (100 atoms): 71 to 441 s each on 8 vCPUs (AMD EPYC, Intel Xeon).", "r²SCAN+rVV10 points that relax a cluster (first steps chosen on PET-OMat-S v1.0.0, corrected to them), in the DFT code, 2 runs (100 atoms): 46 to 571 s each on 8 vCPUs (AMD EPYC).", "r²SCAN+rVV10 points that relax a cluster, in the DFT code, 2 runs (100 atoms): 77 to 290 s each on 8 vCPUs (AMD EPYC, Intel Xeon).", "r²SCAN+rVV10 points that relax a cluster (first steps chosen on PET-MAD-S v1.6.0, corrected to them), in the DFT code (100 atoms): 67 s on 8 vCPUs (AMD EPYC).", "r²SCAN+rVV10 points that relax a cluster, with the search for lower states (first steps chosen on PET-OMat-S v1.0.0, corrected to them), in the DFT code, 2 runs (100 atoms): 856 to 1,123 s each on 16 vCPUs (AMD EPYC).", "r²SCAN+rVV10 points that relax a cluster, with the search for lower states (first steps chosen on PET-MAD-S v1.6.0, corrected to them), in the DFT code (100 atoms): 855 s on 16 vCPUs (AMD EPYC).", "PBEsol points that relax a cluster, with the search for lower states (first steps chosen on PET-OMat-S v1.0.0, corrected to them), in the DFT code (100 atoms): 135 s on 16 vCPUs (AMD EPYC).", "rev-vdW-DF2 points that relax a cluster, with the search for lower states (first steps chosen on PET-OMat-S v1.0.0, corrected to them), in the DFT code (100 atoms): 349 s on 16 vCPUs (Intel Xeon).", "HSE06+D3(BJ) single point of a cluster on its slab, with the search for lower states, in the DFT code, 2 runs (100 atoms): 2,559 to 3,021 s each on 32 vCPUs (AMD EPYC 9755).", "r²SCAN+rVV10 single points of a cluster lifted off its slab, with the search for lower states, in the DFT code, 2 runs (4 atoms): 665 to 855 s each on 8 vCPUs (AMD EPYC 9755).", "PBEsol points that relax a cluster, with the search for lower states (first steps chosen on PET-MAD-S v1.6.0, corrected to them), in the DFT code (100 atoms): 199 s on 16 vCPUs (AMD EPYC).", "rev-vdW-DF2 points that relax a cluster, with the search for lower states (first steps chosen on PET-MAD-S v1.6.0, corrected to them), in the DFT code (100 atoms): 450 s on 16 vCPUs (Intel Xeon)."]}